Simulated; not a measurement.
{"formula": "FeSc7Cl12", "space_group": "R-3", "property": "altermagnetism and spin splitting", "method": {"name": "r²SCAN", "program": "dft", "known_error": "Its classing of a given order agreed with a second analysis for all 137 antiferromagnets in our tests, so it is as sure as the calculated order and structure."}, "notes": ["The remaining notes are on the crystal's structure and ground state.", "r²SCAN can choose the wrong magnetic order, or give one to a crystal that really has none."], "caution": "The crystal's structure or ground state is in some doubt; see the notes after the results.", "structure": {"cell": {"a": 13.297, "c": 9.189}, "sites": [["Fe", "3a", 0, 0, 0], ["Sc", "3b", 0, 0, 0.5], ["Sc", "18f", 0.0437, 0.1664, 0.8572], ["Cl", "18f", 0.0213, 0.5851, 0.6573], ["Cl", "18f", 0.0468, 0.1693, 0.3363]], "relaxed_in": "r²SCAN", "starting_structure": "a guess, made by putting other elements into another crystal's structure, and relaxing or resizing it with learned potentials"}, "values": {"is_altermagnet": false, "largest_spin_moment_within_a_sphere_μB": 0.35}, "ground_state": {"method": "r²SCAN", "program": "dft", "energy_above_hull_meV_per_atom": 0, "magnetic_order": "antiferromagnetic"}, "notes_on_the_results": {"notes": ["In the calculated order, spins are opposed in 2/3 of the Fe–Fe pairs at 8.27 Å and in none at 9.19 Å. The real crystal's pattern can be another.", "It isn't an altermagnet, since a translation takes one spin's atoms to the other's, which makes the two spins' bands the same at every k-point. None of the orders that were searched is one.", "The remaining notes are on the crystal's structure and ground state.", "Without a U, the gap in r²SCAN of a compound with moments on an open d shell can be several times too narrow."]}}